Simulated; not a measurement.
{"formula": "LaPdPtSi2", "space_group": "P4/nmm", "property": "orbital make-up of the electronic states", "method": {"name": "r²SCAN, with Löwdin's projections of the states", "program": "our DFT code", "known_error": "In our tests on 61 crystals, our DFT code and VASP agreed within 0.05 eV on a centre and 1 point on a share nine times in ten, but another choice of orbitals often changes a share by 10 to 60% of itself, and typically moves a centre by 0.1 eV, or by 0.3 for an early metal's d and 0.7 for a metal's p."}, "notes": ["Our DFT code projects the states on free atoms' orbitals, made orthogonal by Löwdin's method, and our own script averages over energy, so counts and shares are approximate.", "A shell's centre is the mean energy of the middle 80% of its filled states, over all its element's atoms, and its marks are the means around their 10% and 90% points. Its count includes its share of the bonds, so a formally empty shell has one too.", "Energies are from the Fermi level, and states are counted down to −12 eV, or −17 for La 5d and Si 3p. A shell may have gaps between its marks, so its centre is a mean and needn't be a level. Weight in a distant band can pull a mark far out, and the centre too.", "Densities of states are of both spins, and are converged to about 5%, except beside narrow peaks and in dips. Those at the Fermi level are averaged over about 0.1 eV, so beside a steep edge they take in its tail.", "The rest of the states lies in shells that aren't named, such as most elements' outer s, or in no orbital, as between the atoms. Most metals' empty p shells aren't projected on, so their neighbours' counts and shares take in part of that weight.", "The d shell of La is wide enough to take in part of the neighbours' states, so its weight in the filled states and at the Fermi level can be too high.", "The f shell of La is empty in the free atom, so its count is mixed in from other states, and its weight in the filled states and at the Fermi level depends much on the projection.", "These states are calculated without spin–orbit coupling, which would split Pt 5d."], "structure": {"origin_choice": 2, "cell": {"a": 4.313, "c": 9.849}, "sites": [["La", "2c", 0.25, 0.25, 0.2551], ["Pd", "2a", 0.75, 0.25, 0], ["Pt", "2c", 0.25, 0.25, 0.6192], ["Si", "2b", 0.75, 0.25, 0.5], ["Si", "2c", 0.25, 0.25, 0.8708]], "relaxed_in": "r²SCAN", "starting_structure": "a guess, made by putting other elements into another crystal's structure, and relaxing or resizing it with learned potentials"}, "values": {"filled_shells": {"La 5d": {"electrons_per_atom": 2.2, "centre_eV": -2.83, "lower_mark_eV": -8.1, "upper_mark_eV": -0.4}, "La 4f": {"electrons_per_atom": 0.2, "centre_eV": -2.27, "lower_mark_eV": -6.0, "upper_mark_eV": -0.3}, "Pd 4d": {"electrons_per_atom": 9.2, "centre_eV": -3.7, "lower_mark_eV": -5.2, "upper_mark_eV": -2.0}, "Pt 5d": {"electrons_per_atom": 8.9, "centre_eV": -4.47, "lower_mark_eV": -6.4, "upper_mark_eV": -2.4}, "Si 3p": {"electrons_per_atom": 2.8, "centre_eV": -3.58, "lower_mark_eV": -7.1, "upper_mark_eV": -0.6}}, "states_at_the_fermi_level_per_eV_per_atom": 0.47, "mean_states_per_eV_per_atom_in_ranges_from_the_fermi_level": {"−1.5 to 0 eV": 0.53, "−0.3 to 0 eV": 0.45, "0 to 0.3 eV": 0.45, "0 to 1.5 eV": 0.33}, "shares_at_the_fermi_level_percent": {"Si 3p": 35, "La 5d": 29, "Pd 4d": 15, "Pt 5d": 8, "La 4f": 4, "the rest": 10}, "states_at_the_fermi_level_per_eV_per_atom_of_its_element": {"La 5d": 0.67, "La 4f": 0.084, "Pd 4d": 0.34, "Pt 5d": 0.18, "Si 3p": 0.41}}, "ground_state": {"method": "r²SCAN", "program": "our DFT code", "energy_above_hull_meV_per_atom": 0, "magnetic_order": "none"}, "notes_on_the_results": {"notes": ["Within 1.5 eV of the Fermi level the density of states, per eV and atom and averaged over about 0.1 eV, is highest (0.70) at −0.80 eV. It stays above half of that from −2.23 to +0.53 eV, which reaches beyond those 1.5 eV. Within 1.5 eV of the Fermi level it is lowest (0.19) at +1.45 eV."]}, "run_times": {"this_property": ["Our DFT code, r²SCAN single point with density of states (10 atoms, 256 k-points, 1,575-point k-mesh for the density of states): 16 s on 16 vCPUs (AMD EPYC)."]}}